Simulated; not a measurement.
{"reaction": "Ir(MeCp) + H2O → IrH(MeCp)(OH)", "what": "Oxidative addition in the gas: the metal inserts into the O–H bond of H2O.", "abbreviations": {"MeCp": "methylcyclopentadienyl, C6H7"}, "about": "One reaction of two uncharged molecules in the gas. The first is a precursor for atomic layer or chemical vapour deposition, a fragment of one or the product of its earlier exchanges, and the other a co-reactant, etchant, by-product or radical that it may meet. Such reactions run where doses overlap, and are only analogues of those on a surface. The reaction was listed by rule, so the same pair may react faster in another way, and its molecules may never have been made. Each is taken as a monomer, though some, such as BH3 and many of Al's, dimerise. Formulas show which atoms are joined, and no multiple bonds.", "method": {"program": "PySCF 2.15.1, in Gaussian basis sets with density fitting. Elements beyond Kr have scalar-relativistic core potentials, and lighter ones no relativity.", "search": "The learned potential OrbMol-v2 searched each molecule's shapes, conformers and spins. It sought the path from random guesses with the bonds half made, and by drawing the free molecules together, and followed each saddle down on both sides. Isomers of one complex are taken to interconvert freely.", "structures": "The lowest few forms of each molecule and the lowest path's saddles were relaxed in ωB97X-D3(BJ), in def2-TZVP with def2-SVP on C and H. So were that path's intermediates, and the reactants' complex and the deepest one where the potential binds them by over 34 kJ/mol, in one whole spin. That functional also gave the harmonic vibrations (by finite differences), the dipoles, the Mayer bond orders and the Hirshfeld charges, whose free atoms are spherical, spin-restricted Hartree–Fock ones.", "energies": "Single points on those structures in def2-TZVPD, with no counterpoise correction. ωB97M-V is the main method, and each molecule has the spin that is lowest in it. Open shells are unrestricted, and so is a singlet saddle, pair's complex or molecule with a partly filled d shell, where ωB97X-D3(BJ) finds that lower. Those states were tested for stability only in that functional, from which the others start. The d⁰ molecules of Cr, Ru and Os were tested too, unless a doubt says otherwise, but are taken as open shells only where all four functionals prefer that by 8 kJ/mol or more, since exact exchange favours it. Other singlet molecules are restricted and untested. r²SCAN has no exact exchange, and usually puts barriers too low. Spin–orbit coupling is left out, but for the levels of free O, OH and halogen atoms, which are from separate first-order PBE0 runs in our DFT code.", "CCSD(T)": "On restricted Hartree–Fock orbitals with a frozen core, in def2-TZVPP, plus MP2's change on going to def2-QZVPP. It isn't extrapolated to a complete basis. Transition metals' outer s and p shells, and the d shells of Ga to Br and In to I, are correlated in these valence bases with no counterpoise correction, which overbinds their saddles and complexes (by up to 26 kJ/mol, or 39%, in a few tests in MP2).", "thermal_terms": "Ideal gases at 1 bar, of rigid rotors with unscaled harmonic vibrations, each in one conformer. The entropy of modes under about 100 cm⁻¹ is damped by Grimme's formula. All the methods share these terms.", "rates": "Transition-state theory from the free reactants over each saddle, with Eckart's tunnelling. That is in series with their meeting, as hard spheres 5 Å across, and with the products' parting, by detailed balance with such a meeting (or for a single product, with its falling apart at kT/h). They're forward rates, in the limit of high pressure, with any complex in a steady state. An error of 10 kJ/mol changes one eightfold at 300 °C. The shared entropies' error can be tenfold too, and isn't in the spread."}, "known_errors": ["Against measurements on small molecules, ωB97M-V missed three of our five marks. Its reaction enthalpies are off by 7 kJ/mol on average (8%) in 27 cases with no transition metal, which passed, and by 20 (24%) in 14 with one, which missed. Its 16 rates of abstraction are off threefold on average, which passed. Its 12 other rates are off twentyfold, and their changes between like cases by 106%, which missed. The worst are its only two of transition metals: Ti(NMe2)4 with NH3 is ten million times too slow, for no known reason, and Fe(CO)4 with H2, which changes spin, 20,000 times too fast. Its 20 activation energies are off by 7 kJ/mol (42%), which missed. In that order CCSD(T), which lacks that Ti case, is off by 6%, 16%, elevenfold, eightfold and 21%. Four more cases have no calculated rate. Nearly all the rates are of silanes and germanes, and none is of Mo, W, Ru, Rh or Ir, nor of an exchange between centres, a silylation, an addition to an oxo or a transfer of O.", "In 47 random cases with a rate, most of them small, a separate search from other random starts gave one over ten times higher in 1 (2%), by 300,000 times, and over ten times lower in 2.", "DFT refines only the potential's lowest saddle for a stage, unless that fails. "], "molecules": {"Ir(MeCp)": {"spin": "triplet", "other_spins_over_it_kJ_mol": {"singlet": {"ωB97M-V": 32.2, "PW6B95-D3(BJ)": 19.5, "PBE0-D3(BJ)": 25.1, "r²SCAN-D4": 26.0}}, "charges_e": ["Ir +0.03"], "dipole_D": 0.5, "symmetry_number": 1}, "H2O": {"spin": "singlet", "reacting_bonds": ["O–H 0.96 Å, order 1.00"], "dipole_D": 2.05, "symmetry_number": 2}, "IrH(MeCp)(OH)": {"spin": "singlet", "reacting_bonds": ["Ir–O 1.92 Å, order 1.00", "Ir–H 1.61 Å, order 0.95"], "charges_e": ["Ir +0.15"], "dipole_D": 3.42, "symmetry_number": 1}}, "the_parted_bond_in_the_product": "O–H 2.43 Å, order 0.00", "reaction_enthalpy_at_298_K_kJ_mol": {"ωB97M-V": -269.2, "PW6B95-D3(BJ)": -270.6, "PBE0-D3(BJ)": -270.7, "r²SCAN-D4": -285.2, "CCSD(T)": -287.4, "range": "18.2 kJ/mol, 7% of their mean size", "signs": "agree"}, "of_which_zero_point_kJ_mol": 8.6, "reaction_entropy_at_298_K_J_mol_K": -169.6, "ωB97M-V_reaction_free_energy_at_1_bar_kJ_mol": {"100 °C": -205.8, "200 °C": -188.7, "300 °C": -171.7, "400 °C": -154.8}, "paths": [{"whole_spin": "singlet", "tries": 176, "path": "The lowest found. A lower one may exist.", "stages": [{"saddle_between": "the reactants' complex and the product, by descents on the potential, whose saddle is like this one", "imaginary_mode_cm-1": "1148i", "enthalpy_over_the_free_reactants_at_298_K_kJ_mol": {"ωB97M-V": -52.3, "PW6B95-D3(BJ)": -59.7, "PBE0-D3(BJ)": -62.0, "r²SCAN-D4": -74.7, "CCSD(T)": -72.4, "range": "22.4 kJ/mol, 35% of their mean size", "signs": "agree"}, "of_which_zero_point_kJ_mol": -0.8, "entropy_at_298_K_J_mol_K": -161.6, "parting": ["O–H 1.19 Å, order 0.48"], "forming": ["Ir–O 2.08 Å, order 0.48", "Ir–H 1.74 Å, order 0.55"], "charge_on_the_first_reactants_atoms_e": 0.01, "structure_Å": "Ir 0.00 0.00 0.00; C -2.53 2.42 1.32; H -3.57 2.15 1.08; H -2.52 3.06 2.21; H -2.13 3.01 0.48; C -1.70 1.19 1.54; C -2.08 -0.12 1.49; H -3.09 -0.49 1.26; C -0.87 -0.96 1.63; H -0.89 -2.05 1.73; C 0.22 -0.11 2.06; H 1.18 -0.40 2.49; C -0.23 1.21 1.75; H 0.34 2.13 1.92; O 0.16 -0.89 -1.88; H 1.00 -0.97 -1.04; H -0.40 -1.67 -1.92"}]}, {"whole_spin": "triplet", "tries": 176, "path": "The lowest found. A lower one may exist.", "stages": [{"saddle_between": "the reactants' complex and the product, by descents on the potential, whose saddle is like this one", "imaginary_mode_cm-1": "1299i", "enthalpy_over_the_free_reactants_at_298_K_kJ_mol": {"ωB97M-V": -29.5, "PW6B95-D3(BJ)": -32.1, "PBE0-D3(BJ)": -39.6, "r²SCAN-D4": -59.4, "range": "29.9 kJ/mol, 74% of their mean size", "signs": "agree"}, "of_which_zero_point_kJ_mol": -2.2, "entropy_at_298_K_J_mol_K": -150.1, "parting": ["O–H 1.34 Å, order 0.38"], "forming": ["Ir–O 2.07 Å, order 0.58", "Ir–H 1.68 Å, order 0.61"], "charge_on_the_first_reactants_atoms_e": 0.04, "spin_on_them": 1.72, "structure_Å": "Ir 0.00 0.00 0.00; C -0.94 2.48 1.92; H -1.15 3.12 1.05; H -1.64 2.76 2.72; H 0.08 2.69 2.26; C -1.10 1.03 1.56; C -2.03 0.48 0.61; H -2.72 1.06 0.00; C -1.95 -0.95 0.69; H -2.52 -1.66 0.08; C -0.98 -1.29 1.68; H -0.67 -2.30 1.95; C -0.46 -0.09 2.22; H 0.30 -0.01 3.00; O 1.79 -0.61 -0.85; H 1.65 0.28 0.14; H 1.94 -0.04 -1.61"}], "lowest_complexes_found": [{"what": "the reactants' complex", "enthalpy_over_the_free_reactants_at_298_K_kJ_mol": {"ωB97M-V": -89.4, "PW6B95-D3(BJ)": -83.2, "PBE0-D3(BJ)": -86.7, "r²SCAN-D4": -90.1, "range": "6.9 kJ/mol, 8% of their mean size", "signs": "agree"}, "entropy_at_298_K_J_mol_K": -132.9, "parting": ["O–H 0.97 Å, order 0.96"], "forming": ["Ir–O 2.19 Å, order 0.32", "Ir–H 2.65 Å, order 0.00"], "charge_on_the_first_reactants_atoms_e": -0.23, "spin_on_them": 1.94}]}], "rates": {"whole_spin": "singlet", "°C": [100, 200, 300, 400], "log10_rate_constant_cm3_per_molecule_and_s": {"ωB97M-V": [-9.3, -9.4, -9.9, -10.4], "PW6B95-D3(BJ)": [-9.3, -9.3, -9.5, -9.9], "PBE0-D3(BJ)": [-9.3, -9.2, -9.4, -9.8], "r²SCAN-D4": [-9.3, -9.2, -9.2, -9.3], "CCSD(T)": [-9.3, -9.2, -9.2, -9.3], "range": [0.0, 0.2, 0.7, 1.1]}, "ωB97M-V_log10_chance_per_collision": [0.0, -0.2, -0.7, -1.3], "ωB97M-V_limited_at_300_°C_by": "a saddle", "ωB97M-V_tunnelling_factor_at_the_highest_saddle": [1.0, 1.0, 1.0, 1.0]}, "doubts": ["A single product has to lose its energy in collisions, so at a reactor's low pressure the rate can be far lower, or the product may fall apart in another way.", "An open 5d shell has strong spin–orbit coupling, which is left out, and can move these energies by tens of kJ/mol.", "Some of these results are doubtful; see the notes after them."], "notes_on_the_results": {"doubts": ["The rate is the singlet path's, which the reactants in their lowest spins can reach only by a change of spin. That crossing wasn't calculated, and can make it far slower.", "The triplet path, which the reactants enter with no crossing, gives a log10 rate constant of -11.2 at 300 °C in ωB97M-V, which is what would remain if they never crossed on the way in.", "Its highest saddle lies below the free reactants in electronic energy, where transition-state theory overstates the rate. No barrier was sought on the way into the complex before it."]}, "run_times": ["search over shapes, conformers and spins, with the learned potential OrbMol-v2, 3 runs (3 to 17 atoms): 13 to 100 s each on 4 vCPUs (AMD EPYC, Intel Xeon).", "ωB97X-D3(BJ) relaxations and vibrations, and single points in four functionals, in PySCF, 2 runs (14 to 17 atoms): 1,355 to 3,401 s each on 8 vCPUs (AMD EPYC).", "ωB97X-D3(BJ) relaxations and vibrations, and single points in four functionals, in PySCF (3 atoms): 18 s on 4 vCPUs (AMD EPYC).", "search for a reaction's path, with the learned potential OrbMol-v2, 4 runs (17 atoms): 188 to 550 s each on 16 vCPUs (AMD EPYC, Intel Xeon).", "ωB97X-D3(BJ) saddle search and vibrations, and single points in four functionals, in PySCF, 2 runs (17 atoms): 576 to 1,176 s each on 8 vCPUs (AMD EPYC).", "CCSD(T) in a triple-zeta basis, and MP2 in that and a quadruple-zeta one, in PySCF, 3 runs (14 to 17 atoms): 2,566 to 14,783 s each on 32 vCPUs (AMD EPYC).", "ωB97X-D3(BJ) relaxation of a complex, its vibrations, and single points in four functionals, in PySCF (17 atoms): 1,340 s on 8 vCPUs (AMD EPYC).", "CCSD(T) in a triple-zeta basis, and MP2 in that and a quadruple-zeta one, in PySCF (3 atoms): 5 s on 4 vCPUs (AMD EPYC)."]}